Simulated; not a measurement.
{"formula": "Cm6WO12", "space_group": "R-3", "property": "effective masses", "method": {"name": "r²SCAN without spin–orbit coupling or phonons, as the bare bands' conductivity masses, averaged over each edge's carriers at 300 K", "program": "The DFT code and BoltzTraP2 26.3.1"}, "notes": ["A carrier's mass is the harmonic mean over directions.", "The distance to the next band is the least at one k-point, among the states within 0.1 eV of the edge.", "The moments are held in their order, which a real crystal may have lost at 300 K. Another order, even of nearly the same energy, can halve or double a heavy mass.", "In reality an actinide's 5f bands are much changed by spin–orbit coupling and by correlation, which are left out, so the figures for any edge that is made of them are only a rough guide.", "Coordinates of k are in the reciprocal axes of the conventional cell.", "The remaining notes are on the crystal's structure and ground state.", "Nearly all the compounds of Cm from which the hull is built are copies of like elements' compounds, so a missing competing phase is likelier than usual.", "The gap in r²SCAN is typically 20 to 30% too narrow, by our tests.", "With spin–orbit coupling a gap in r²SCAN is usually too narrow, so it needn't be nearer the real one than the gap without.", "r²SCAN can choose the wrong magnetic order, or give one to a crystal that really has none."], "caution": "Some of these results are doubtful; see the notes after them.", "structure": {"cell": {"a": 10.066, "c": 9.625}, "sites": [["Cm", "18f", 0.0464, 0.2571, 0.6457], ["W", "3a", 0, 0, 0], ["O", "18f", 0.0369, 0.2243, 0.4021], ["O", "18f", 0.0382, 0.1781, 0.8906]], "relaxed_in": "r²SCAN", "starting_structure": "a guess, made by putting other elements into another crystal's structure, with its cell estimated from like compounds, by learned potentials and a fit to DFT's volumes"}, "values": {"electron_mass_mₑ": 7.7, "electron_masses_by_direction_mₑ": {"in the ab plane": 8.7, "along c": 6.3}, "electron_density_of_states_mass_mₑ": 13, "effective_density_of_conduction_states_at_300_K_per_cm3": 1.1e+21, "conduction_bottom_at": "zone-boundary point k = (0.5, 0.5, 0)", "distance_to_the_next_conduction_band_of_its_spin_eV": 0.09, "hole_mass_mₑ": 8.8, "hole_masses_by_direction_mₑ": {"in the ab plane": 10, "along c": 6.8}, "hole_density_of_states_mass_mₑ": 9.8, "effective_density_of_valence_states_at_300_K_per_cm3": 7.7e+20, "valence_top_at": "near k = (0, 0, 0.52)", "distance_to_the_next_valence_band_of_its_spin_eV": 0.0}, "ground_state": {"method": "r²SCAN", "program": "dft", "energy_above_hull_meV_per_atom": 0, "magnetic_order": "antiferromagnetic"}, "notes_on_the_results": {"on_the_method": {"known_error": "We have no test on magnets or on bands as narrow as its electrons' and holes', whose masses depend strongly on the functional, and whose real carriers often hop as small polarons."}}, "run_times": {"this_property": ["r²SCAN single point with band energies, 6 runs (19 atoms, 160 k-points, spin-polarised): from 46 s (bands at 1 k-point) to 7.2 min (bands at 320 k-points) on 16 vCPUs, summing to 21 min.", "BoltzTraP2, band interpolation and Boltzmann transport (19 atoms, 10 bands, 247 irreducible k-points): 7 s on 4 vCPUs (AMD EPYC).", "Together these used 5.6 vCPU-hours."]}}